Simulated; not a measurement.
{"material": "P4₂/mnm SnO₂(110) on P4₁2₁2 TeO₂(101)", "family": "junctions of semiconductors and insulators", "design": {"substrate": "TeO2", "film": "SnO2", "fit": 1}, "method": "One abrupt interface between two stoichiometric slabs in vacuum, at 0 K, with the film strained to the substrate. Each crystal was relaxed beforehand in r²SCAN+rVV10 in VASP. The learned potential PET-MAD ranked its faces and endings, and with D3 chose the arrangement, and but for a ferromagnet set the film's thinning and inner displacements and each slab's far face, which DFT holds as they are. r²SCAN+rVV10 in our DFT code (PAW, 480 eV, dipole correction) relaxed up to 6 Å on each side of the interface, and the same atoms of each slab alone, for up to three pairs of endings. The values are those of the pair with the highest work of separation less what its two cuts cost in the potential. Band edges are those of the unstrained bulk crystals in HSE06, plus any spin–orbit shift from r²SCAN in VASP, lined up by the atoms' potentials in each slab's middle, and followed to the interface along any field there.", "check_against_measurements": {"summary": "The valence offsets were compared with published measurements on 103 pairs, whatever face was measured, and the conduction offsets on 40, many of them derived from measured gaps. They were 0.91 and 0.93 eV off (root mean square). Half of the valence offsets were within 0.38 eV, but 19 missed by over 1 eV, and the worst by 3.9 eV. Sorted afterwards, those with a face that is said to be made neutral by a partly filled plane, or with a warning of a field, did no better than predicting no change, and those with a gap of over 6 eV were about 1.2 eV off. The work and the dipole are unchecked. About a fifth of the library was added after this comparison: most of its magnets, ordered alloys and semimetals, every crystal of over 24 atoms, and those with Pr, Nd or a noble gas.", "properties": {"valence offset": {"bar": "missed, with a mean error in a change of 0.92 eV, against a bar of 0.35 and 1.76 for predicting no change", "least_change_taken_as_resolved": "0.95 eV"}, "conduction offset": {"bar": "missed, with a mean error in a change of 0.70 eV, against a bar of 0.35 and 1.42 for predicting no change", "least_change_taken_as_resolved": "0.95 eV"}}}, "warnings": ["Nothing tests whether the two crystals would react, or whether this interface could be grown. Other faces, endings or oxygen contents can give very different values."], "caution": "Some of these results are doubtful; see the notes after them.", "substrate": {"formula": "TeO2", "space_group": "P4_12_12", "lattice_lengths_A": [4.776, 4.776, 7.6], "face": "(101)", "cells_in_the_ending": 1, "outer_planes_before_relaxing": "TeO₂, TeO at 0.9 Å, O at 1.2 Å, TeO at 1.7 Å", "hse06_gap_eV": 4.13, "spin_orbit_coupling_included": true, "bare_ionisation_energy_eV": 7.07, "bare_electron_affinity_eV": 2.94}, "film": {"formula": "SnO2", "space_group": "P4_2/mnm", "lattice_lengths_A": [4.752, 4.752, 3.205], "face": "(110)", "cells_in_the_ending": 1, "outer_planes_before_relaxing": "O, Sn₂O₂ at 1.3 Å, O at 2.6 Å", "hse06_gap_eV": 2.85, "spin_orbit_coupling_included": true, "bare_ionisation_energy_eV": 9.08, "bare_electron_affinity_eV": 6.22}, "fit": "4 cells of SnO₂(110) on 2 of TeO₂(101), with [1-1-2] along [10-1], in 85.7 Å² and 264 atoms; the film is strained by +3.7% and −4.1% in the plane and −0.5% along its normal", "values": {"valence_offset_eV": -1.1, "conduction_offset_eV": -2.37, "work_of_separation_J_per_m2": 0.79, "shortest_distance_across_A": 2.05, "interface_dipole_eV": 0.91, "alignment": "staggered (type II), with the lower conduction edge in SnO₂ and the higher valence edge in TeO₂"}, "standard_errors": {}, "definitions": {"valence_offset_eV": "The film's valence edge less the substrate's.", "conduction_offset_eV": "The film's conduction edge less the substrate's.", "work_of_separation_J_per_m2": "The energy to part the interface into two relaxed slabs, with the film still strained.", "shortest_distance_across_A": "The shortest distance between an atom of the substrate and one of the film.", "interface_dipole_eV": "How far joining raises the film's levels against the substrate's, from where a common vacuum level puts them."}, "search": ["the learned potential PET-MAD, with D3's dispersion, relaxed 32 placings, and has a work of separation of 0.78 J/m² for this one", "TeO₂ ends, before relaxing and in one cell of its face, in TeO₂, TeO at 0.9 Å, O at 1.2 Å, TeO at 1.7 Å", "SnO₂ ends, before relaxing and in one cell of its face, in O, Sn₂O₂ at 1.3 Å, O at 2.6 Å"], "other_endings": [], "bonding": "shortest distance across 2.05 Å (Sn–O, the film's atom first); contacts within 1.17 times their covalent radii and 0.7 Å of both atoms' shortest: Sn–O 2.3 per nm² at 2.05–2.10 Å, O–Te 2.3 per nm² at 2.29–2.37 Å", "structure": {"cell_A": [[0.0, 8.976, 0.0], [-9.552, 0.0, 0.0], [0.0, 0.0, 53.76]], "symbols": "Te O O O Te O O Te O O O Te Te O O O Te O O Te O O O Te Te O O O Te O O Te O O O Te Te O O O Te O O Te O O O Te Te O O O Te O O Te O O O Te Te O O O Te O O Te O O O Te Te O O O Te O O Te O O O Te Te O O O Te O O Te O O O Te Te O O O Te O O Te O O O Te Te O O O Te O O Te O O O Te O Sn Sn O O O O Sn Sn O O O O Sn Sn O O O O Sn Sn O O O O Sn Sn O O O O Sn Sn O O O O Sn Sn O O O O Sn Sn O O O O Sn Sn O O O O Sn Sn O O O O Sn Sn O O O O Sn Sn O O O O Sn Sn O O O O Sn Sn O O O O Sn Sn O O O O Sn Sn O O O O Sn Sn O O O O Sn Sn O O O O Sn Sn O O O O Sn Sn O O O O Sn Sn O O O O Sn Sn O O O O Sn Sn O O O O Sn Sn O O O", "substrate_atoms": 120, "positions_from_the_learned_potential_A": [[-0.04, 7.47, 7.04], [-4.05, 5.41, 7.18], [-0.91, 0.23, 6.94], [-0.75, 2.97, 7.44], [-2.1, 1.7, 7.77], [-1.4, 6.71, 8.12], [-3.74, 8.15, 8.53], [-4.61, 4.39, 8.66], [-3.21, 3.12, 8.92], [-3.16, 5.57, 9.81], [-1.66, 1.05, 9.51], [-2.5, 7.32, 9.8], [-0.09, 1.4, 10.95], [-4.12, 7.74, 11.11], [-0.65, 3.18, 11.16], [-1.15, 5.8, 11.67], [-2.28, 4.29, 11.97], [-1.23, 0.51, 12.17], [-3.62, 1.86, 12.59], [-4.67, 7.05, 12.8], [-3.54, 5.57, 13.08], [-3.04, 8.14, 13.61], [-1.73, 3.69, 13.67], [-2.5, 0.96, 13.81], [-0.11, 3.95, 15.0], [-4.12, 1.22, 15.14], [-0.66, 5.74, 15.2], [-1.16, 8.32, 15.73], [-2.28, 6.83, 16.01], [-1.23, 3.05, 16.22], [-3.62, 4.4, 16.64], [-4.67, 0.62, 16.84], [-3.54, 8.11, 17.13], [-3.04, 1.71, 17.65], [-1.73, 6.23, 17.72], [-2.5, 3.5, 17.85], [-0.11, 6.49, 19.05], [-4.12, 3.76, 19.18], [-0.66, 8.29, 19.25], [-1.16, 1.88, 19.77], [-2.28, 0.4, 20.06], [-1.23, 5.59, 20.26], [-3.62, 6.94, 20.68], [-4.68, 3.18, 20.92], [-3.54, 1.66, 21.16], [-2.98, 4.21, 21.75], [-1.69, 8.81, 21.78], [-2.51, 6.03, 21.91], [-0.25, 0.11, 23.43], [-4.12, 6.33, 23.21], [-0.85, 1.83, 23.82], [-0.96, 4.57, 24.63], [-2.35, 3.25, 24.86], [-1.52, 8.01, 24.4], [-3.73, 0.87, 24.5], [-4.93, 5.79, 24.84], [-3.65, 4.62, 25.65], [-4.0, 7.38, 25.65], [-1.99, 2.58, 26.57], [-2.77, 8.76, 25.84], [-4.82, 7.47, 7.04], [-8.83, 5.41, 7.18], [-5.68, 0.23, 6.94], [-5.52, 2.97, 7.44], [-6.88, 1.7, 7.77], [-6.18, 6.71, 8.12], [-8.52, 8.15, 8.53], [-9.38, 4.39, 8.66], [-7.99, 3.12, 8.92], [-7.93, 5.57, 9.81], [-6.44, 1.05, 9.51], [-7.28, 7.32, 9.8], [-4.87, 1.4, 10.95], [-8.89, 7.74, 11.11], [-5.42, 3.18, 11.16], [-5.92, 5.8, 11.67], [-7.05, 4.29, 11.97], [-6.01, 0.51, 12.17], [-8.4, 1.86, 12.59], [-9.44, 7.05, 12.8], [-8.32, 5.57, 13.08], [-7.82, 8.14, 13.61], [-6.51, 3.69, 13.67], [-7.27, 0.96, 13.81], [-4.88, 3.95, 15.0], [-8.9, 1.22, 15.14], [-5.43, 5.74, 15.2], [-5.93, 8.32, 15.73], [-7.05, 6.83, 16.01], [-6.01, 3.05, 16.22], [-8.4, 4.4, 16.64], [-9.44, 0.62, 16.84], [-8.32, 8.11, 17.13], [-7.82, 1.71, 17.65], [-6.51, 6.23, 17.72], [-7.27, 3.5, 17.85], [-4.88, 6.49, 19.05], [-8.9, 3.76, 19.18], [-5.43, 8.29, 19.25], [-5.93, 1.88, 19.77], [-7.05, 0.4, 20.06], [-6.01, 5.59, 20.26], [-8.4, 6.94, 20.68], [-9.44, 3.15, 20.9], [-8.33, 1.66, 21.24], [-7.86, 4.28, 21.69], [-6.52, 8.63, 21.7], [-7.32, 6.09, 21.98], [-4.86, 0.18, 22.96], [-8.7, 6.31, 23.44], [-5.62, 1.89, 22.71], [-5.68, 4.29, 23.57], [-7.05, 2.99, 23.92], [-6.19, 8.37, 24.19], [-8.66, 0.2, 25.27], [-9.07, 5.71, 25.39], [-7.74, 4.38, 25.32], [-7.11, 7.17, 26.61], [-6.2, 2.03, 25.23], [-6.86, 0.1, 25.9], [-9.3, 0.43, 46.82], [-2.14, 7.16, 45.38], [-8.11, 8.28, 45.68], [-1.82, 5.19, 45.64], [-0.08, 6.88, 45.67], [-9.31, 0.42, 44.22], [-2.14, 7.16, 43.4], [-4.53, 4.92, 42.19], [-0.95, 6.04, 42.09], [-9.02, 7.39, 42.13], [-2.43, 4.69, 42.14], [-2.14, 7.16, 40.85], [-4.53, 4.92, 40.1], [-2.14, 7.16, 38.8], [-3.33, 3.8, 38.8], [-1.84, 5.15, 38.8], [-0.05, 6.93, 38.8], [-4.53, 4.92, 37.5], [-2.14, 7.16, 36.76], [-4.53, 4.92, 35.46], [-0.94, 6.04, 35.46], [-9.01, 7.39, 35.46], [-2.44, 4.69, 35.46], [-2.14, 7.16, 34.16], [-4.53, 4.92, 33.41], [-2.14, 7.15, 32.14], [-3.32, 3.78, 32.14], [-1.84, 5.14, 32.1], [-0.04, 6.92, 32.09], [-4.53, 4.9, 30.87], [-2.15, 7.12, 30.1], [-4.51, 4.92, 28.9], [-0.96, 6.07, 28.71], [-9.05, 7.47, 28.66], [-2.46, 4.7, 28.65], [-2.12, 7.28, 27.5], [-6.91, 7.16, 46.82], [-9.3, 4.92, 45.38], [-5.72, 6.03, 45.68], [-8.98, 2.95, 45.64], [-7.24, 4.63, 45.67], [-6.92, 7.15, 44.22], [-9.3, 4.92, 43.4], [-2.14, 2.67, 42.19], [-8.11, 3.79, 42.09], [-6.63, 5.14, 42.13], [-0.04, 2.45, 42.14], [-9.3, 4.92, 40.85], [-2.14, 2.67, 40.1], [-9.3, 4.92, 38.8], [-0.94, 1.55, 38.8], [-9.01, 2.9, 38.8], [-7.21, 4.69, 38.8], [-2.14, 2.67, 37.5], [-9.3, 4.92, 36.76], [-2.14, 2.67, 35.46], [-8.11, 3.8, 35.46], [-6.62, 5.15, 35.46], [-0.05, 2.44, 35.46], [-9.3, 4.92, 34.16], [-2.14, 2.67, 33.41], [-9.3, 4.91, 32.09], [-0.96, 1.56, 32.15], [-9.02, 2.91, 32.09], [-7.22, 4.69, 32.13], [-2.15, 2.68, 30.77], [-9.28, 4.92, 29.99], [-2.14, 2.68, 28.68], [-8.08, 3.76, 28.67], [-6.56, 5.11, 28.61], [-0.06, 2.41, 28.65], [-9.34, 4.95, 27.39], [-4.53, 4.92, 46.82], [-6.92, 2.67, 45.38], [-3.33, 3.79, 45.68], [-6.59, 0.7, 45.64], [-4.85, 2.39, 45.67], [-4.53, 4.91, 44.22], [-6.91, 2.68, 43.4], [-9.31, 0.43, 42.19], [-5.72, 1.55, 42.09], [-4.24, 2.9, 42.13], [-7.2, 0.2, 42.14], [-6.92, 2.67, 40.85], [-9.3, 0.43, 40.1], [-6.91, 2.67, 38.8], [-8.11, 8.28, 38.8], [-6.62, 0.66, 38.8], [-4.82, 2.44, 38.8], [-9.3, 0.43, 37.5], [-6.92, 2.67, 36.76], [-9.3, 0.43, 35.46], [-5.72, 1.55, 35.46], [-4.23, 2.9, 35.46], [-7.21, 0.2, 35.46], [-6.92, 2.67, 34.16], [-9.3, 0.43, 33.41], [-6.92, 2.67, 32.13], [-8.1, 8.27, 32.15], [-6.62, 0.65, 32.12], [-4.82, 2.44, 32.13], [-9.3, 0.43, 30.9], [-6.89, 2.7, 30.11], [-9.29, 0.46, 28.94], [-5.72, 1.58, 28.75], [-4.22, 2.96, 28.6], [-7.22, 0.16, 28.79], [-7.0, 2.53, 27.55], [-2.14, 2.67, 46.82], [-4.53, 0.43, 45.38], [-0.95, 1.55, 45.68], [-4.21, 7.44, 45.64], [-2.47, 0.15, 45.67], [-2.14, 2.66, 44.22], [-4.53, 0.43, 43.4], [-6.92, 7.16, 42.19], [-3.33, 8.28, 42.09], [-1.85, 0.66, 42.13], [-4.82, 6.93, 42.14], [-4.53, 0.43, 40.85], [-6.92, 7.16, 40.1], [-4.53, 0.43, 38.8], [-5.72, 6.04, 38.8], [-4.23, 7.39, 38.8], [-2.44, 0.2, 38.8], [-6.92, 7.16, 37.5], [-4.53, 0.43, 36.76], [-6.91, 7.16, 35.46], [-3.33, 8.28, 35.46], [-1.84, 0.66, 35.46], [-4.82, 6.93, 35.46], [-4.53, 0.43, 34.16], [-6.92, 7.16, 33.41], [-4.54, 0.43, 32.13], [-5.74, 6.04, 32.14], [-4.24, 7.39, 32.09], [-2.44, 0.2, 32.09], [-6.93, 7.12, 30.77], [-4.55, 0.45, 30.09], [-6.95, 7.11, 28.68], [-3.34, 8.27, 28.89], [-1.81, 0.67, 28.75], [-4.82, 6.87, 28.67], [-4.38, 0.42, 27.51]], "relaxed_positions_A": [[-0.04, 7.47, 7.04], [-4.05, 5.41, 7.18], [-0.91, 0.23, 6.94], [-0.75, 2.97, 7.44], [-2.1, 1.7, 7.77], [-1.4, 6.71, 8.12], [-3.74, 8.15, 8.53], [-4.61, 4.39, 8.66], [-3.21, 3.12, 8.92], [-3.16, 5.57, 9.81], [-1.66, 1.05, 9.51], [-2.5, 7.32, 9.8], [-0.09, 1.4, 10.95], [-4.12, 7.74, 11.11], [-0.65, 3.18, 11.16], [-1.15, 5.8, 11.67], [-2.28, 4.29, 11.97], [-1.23, 0.51, 12.17], [-3.62, 1.86, 12.59], [-4.67, 7.05, 12.8], [-3.54, 5.57, 13.08], [-3.04, 8.14, 13.61], [-1.73, 3.69, 13.67], [-2.5, 0.96, 13.81], [-0.11, 3.95, 15.0], [-4.12, 1.22, 15.14], [-0.66, 5.74, 15.2], [-1.16, 8.32, 15.73], [-2.28, 6.83, 16.01], [-1.23, 3.05, 16.22], [-3.62, 4.4, 16.64], [-4.67, 0.62, 16.84], [-3.54, 8.11, 17.13], [-3.04, 1.71, 17.65], [-1.73, 6.23, 17.72], [-2.5, 3.5, 17.85], [-0.11, 6.49, 19.05], [-4.12, 3.76, 19.18], [-0.66, 8.29, 19.25], [-1.16, 1.88, 19.77], [-2.28, 0.4, 20.06], [-1.23, 5.59, 20.26], [-3.62, 6.94, 20.68], [-4.67, 3.17, 20.9], [-3.54, 1.66, 21.15], [-2.98, 4.22, 21.76], [-1.68, 8.83, 21.79], [-2.5, 6.02, 21.89], [-0.27, 0.12, 23.38], [-4.12, 6.32, 23.23], [-0.88, 1.8, 23.84], [-1.01, 4.56, 24.63], [-2.38, 3.25, 24.87], [-1.5, 7.98, 24.37], [-3.73, 0.82, 24.49], [-4.94, 5.78, 24.83], [-3.68, 4.6, 25.68], [-3.96, 7.33, 25.68], [-2.0, 2.58, 26.56], [-2.74, 8.72, 25.77], [-4.82, 7.47, 7.04], [-8.83, 5.41, 7.18], [-5.68, 0.23, 6.94], [-5.52, 2.97, 7.44], [-6.88, 1.7, 7.77], [-6.18, 6.71, 8.12], [-8.52, 8.15, 8.53], [-9.38, 4.39, 8.66], [-7.99, 3.12, 8.92], [-7.93, 5.57, 9.81], [-6.44, 1.05, 9.51], [-7.28, 7.32, 9.8], [-4.87, 1.4, 10.95], [-8.89, 7.74, 11.11], [-5.42, 3.18, 11.16], [-5.92, 5.8, 11.67], [-7.05, 4.29, 11.97], [-6.01, 0.51, 12.17], [-8.4, 1.86, 12.59], [-9.44, 7.05, 12.8], [-8.32, 5.57, 13.08], [-7.82, 8.14, 13.61], [-6.51, 3.69, 13.67], [-7.27, 0.96, 13.81], [-4.88, 3.95, 15.0], [-8.9, 1.22, 15.14], [-5.43, 5.74, 15.2], [-5.93, 8.32, 15.73], [-7.05, 6.83, 16.01], [-6.01, 3.05, 16.22], [-8.4, 4.4, 16.64], [-9.44, 0.62, 16.84], [-8.32, 8.11, 17.13], [-7.82, 1.71, 17.65], [-6.51, 6.23, 17.72], [-7.27, 3.5, 17.85], [-4.88, 6.49, 19.05], [-8.9, 3.76, 19.18], [-5.43, 8.29, 19.25], [-5.93, 1.88, 19.77], [-7.05, 0.4, 20.06], [-6.01, 5.59, 20.26], [-8.4, 6.94, 20.68], [-9.45, 3.14, 20.88], [-8.35, 1.65, 21.23], [-7.85, 4.27, 21.68], [-6.53, 8.63, 21.7], [-7.28, 6.07, 21.92], [-4.89, 0.15, 22.94], [-8.72, 6.28, 23.44], [-5.62, 1.87, 22.72], [-5.66, 4.25, 23.59], [-7.04, 2.98, 23.89], [-6.17, 8.35, 24.21], [-8.64, 0.2, 25.26], [-9.07, 5.7, 25.29], [-7.77, 4.37, 25.27], [-7.1, 7.17, 26.62], [-6.23, 2.01, 25.23], [-6.86, 0.1, 25.89], [-9.29, 0.41, 46.82], [-2.12, 7.14, 45.37], [-8.09, 8.26, 45.68], [-1.8, 5.18, 45.64], [-0.06, 6.86, 45.66], [-9.29, 0.4, 44.22], [-2.12, 7.15, 43.39], [-4.51, 4.9, 42.18], [-0.93, 6.02, 42.08], [-9.0, 7.37, 42.13], [-2.41, 4.68, 42.13], [-2.12, 7.14, 40.84], [-4.51, 4.9, 40.1], [-2.12, 7.15, 38.8], [-3.32, 3.78, 38.8], [-1.83, 5.13, 38.8], [-0.03, 6.92, 38.8], [-4.51, 4.9, 37.5], [-2.12, 7.14, 36.75], [-4.51, 4.9, 35.45], [-0.93, 6.02, 35.45], [-8.99, 7.38, 35.45], [-2.42, 4.67, 35.45], [-2.12, 7.14, 34.15], [-4.51, 4.9, 33.41], [-2.12, 7.14, 32.13], [-3.31, 3.77, 32.12], [-1.82, 5.12, 32.12], [-0.02, 6.91, 32.11], [-4.51, 4.89, 30.85], [-2.13, 7.11, 30.1], [-4.49, 4.9, 28.87], [-0.93, 6.04, 28.7], [-9.03, 7.45, 28.71], [-2.44, 4.68, 28.67], [-2.08, 7.26, 27.51], [-6.9, 7.14, 46.82], [-9.29, 4.9, 45.37], [-5.71, 6.02, 45.68], [-8.97, 2.93, 45.64], [-7.23, 4.62, 45.66], [-6.9, 7.14, 44.22], [-9.29, 4.9, 43.39], [-2.13, 2.66, 42.18], [-8.09, 3.78, 42.08], [-6.61, 5.13, 42.13], [-0.02, 2.43, 42.13], [-9.29, 4.9, 40.84], [-2.12, 2.66, 40.1], [-9.29, 4.9, 38.8], [-0.93, 1.54, 38.8], [-8.99, 2.89, 38.8], [-7.2, 4.67, 38.8], [-2.12, 2.66, 37.5], [-9.29, 4.9, 36.75], [-2.12, 2.66, 35.45], [-8.09, 3.78, 35.45], [-6.6, 5.13, 35.45], [-0.03, 2.43, 35.45], [-9.29, 4.9, 34.15], [-2.12, 2.66, 33.41], [-9.28, 4.9, 32.08], [-0.95, 1.55, 32.13], [-9.01, 2.89, 32.11], [-7.2, 4.68, 32.14], [-2.13, 2.67, 30.76], [-9.26, 4.91, 30.01], [-2.12, 2.67, 28.66], [-8.07, 3.76, 28.64], [-6.54, 5.11, 28.63], [-0.04, 2.4, 28.67], [-9.31, 4.93, 27.43], [-4.51, 4.9, 46.82], [-6.9, 2.66, 45.37], [-3.32, 3.78, 45.68], [-6.58, 0.69, 45.64], [-4.84, 2.37, 45.66], [-4.52, 4.89, 44.22], [-6.9, 2.66, 43.39], [-9.29, 0.41, 42.18], [-5.71, 1.53, 42.08], [-4.23, 2.88, 42.13], [-7.19, 0.19, 42.13], [-6.9, 2.66, 40.84], [-9.29, 0.41, 40.1], [-6.9, 2.66, 38.8], [-8.09, 8.27, 38.8], [-6.6, 0.64, 38.8], [-4.81, 2.43, 38.8], [-9.29, 0.41, 37.5], [-6.9, 2.66, 36.75], [-9.29, 0.41, 35.45], [-5.7, 1.54, 35.45], [-4.21, 2.89, 35.45], [-7.2, 0.18, 35.45], [-6.9, 2.66, 34.15], [-9.29, 0.41, 33.41], [-6.9, 2.66, 32.11], [-8.08, 8.25, 32.13], [-6.61, 0.64, 32.13], [-4.8, 2.43, 32.14], [-9.29, 0.42, 30.89], [-6.87, 2.69, 30.1], [-9.27, 0.44, 28.92], [-5.7, 1.56, 28.73], [-4.21, 2.94, 28.63], [-7.21, 0.15, 28.81], [-6.98, 2.53, 27.54], [-2.12, 2.66, 46.82], [-4.51, 0.41, 45.37], [-0.93, 1.53, 45.68], [-4.19, 7.42, 45.64], [-2.45, 0.13, 45.66], [-2.13, 2.65, 44.22], [-4.51, 0.42, 43.39], [-6.9, 7.14, 42.18], [-3.32, 8.27, 42.08], [-1.84, 0.64, 42.13], [-4.8, 6.92, 42.13], [-4.51, 0.41, 40.84], [-6.9, 7.14, 40.1], [-4.51, 0.41, 38.8], [-5.7, 6.02, 38.8], [-4.21, 7.38, 38.8], [-2.42, 0.18, 38.8], [-6.9, 7.14, 37.5], [-4.51, 0.41, 36.75], [-6.9, 7.15, 35.45], [-3.32, 8.27, 35.45], [-1.83, 0.64, 35.45], [-4.81, 6.92, 35.45], [-4.51, 0.41, 34.15], [-6.9, 7.14, 33.41], [-4.52, 0.42, 32.12], [-5.72, 6.03, 32.12], [-4.22, 7.37, 32.11], [-2.42, 0.18, 32.11], [-6.91, 7.11, 30.76], [-4.53, 0.43, 30.1], [-6.93, 7.1, 28.67], [-3.31, 8.26, 28.85], [-1.79, 0.66, 28.77], [-4.79, 6.86, 28.69], [-4.39, 0.42, 27.53]], "largest_force_eV_per_A": 0.092}, "notes_on_the_results": {"known_limit": "The crystals have begun to react or mix, which the values include, where atoms have lost at least half of their shortest bonds to their own crystal and are bonded to the other: 1 O of TeO₂ (from Te to Sn).", "warnings": ["The interface has rearranged, moving an atom of O in TeO₂ by 1.2 Å. The work includes that, and another search could end elsewhere."]}, "run_times": ["structure search with the learned potential PET-MAD and D3 (264 atoms): 1,023 s on 16 vCPUs (Intel Xeon).", "r²SCAN+rVV10 potentials and edges of a bulk crystal in our DFT code, 2 runs (6 to 12 atoms): 5 to 6 s each on 16 vCPUs (AMD EPYC, Intel Xeon).", "HSE06 band edges of a bulk crystal in our DFT code, 2 runs (6 to 12 atoms): 5 to 10 s each on 16 vCPUs (AMD EPYC).", "r²SCAN+rVV10 relaxation of a slab in our DFT code, 3 runs (120 to 264 atoms): 98 to 3,213 s each on 16 vCPUs (AMD EPYC, Intel Xeon).", "r²SCAN+rVV10 single point of a slab in our DFT code, 3 runs (120 to 264 atoms): 70 to 405 s each on 16 vCPUs (AMD EPYC)."]}